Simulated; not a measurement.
{"series": "Ordered monolayers: R = ethyl; R–SH → RS* + ½ H₂", "what_changes": "the face", "about": "These values are gathered from the members' own records, and the series may have further members that aren't given here. A pair of members is compared in the methods that have both. The methods disagree on it if two put it in opposite orders, each by more than any stated margin, and it's otherwise too close to tell if one is within that margin. Signs are counted likewise. A percentage is null where the mean size is within the margin. Agreement between methods doesn't show that they're right.", "quantities": [{"quantity": "the energy of the equation, per molecule, in eV", "methods_and_checks": ["Plane-wave PAW DFT in VASP 6.6.1, at 0 K with no vibrations. rev-vdW-DF2 relaxed the structures, and r²SCAN+rVV10, optB88-vdW and BEEF-vdW are single points on those. Each member's value is that of its density nearest to close packing, of up to three, leaving out any so crowded that a sparser layer is over 0.1 eV lower per molecule and lower even per area, and if possible any with an unbound molecule. Its note gives that density, which also moves its values. These calculations missed our marks against measured monolayers, as their changes of work function are off by 69 to 87%, mostly too negative, and their energies are unchecked. A second, harder search of 55 random layers found a packing over 0.1 eV lower for 3 of them, by up to 0.3 eV (16%). It moved their changes of work function, which depend strongly on the packing, by about 0.14 eV (12%) on average, and by up to 1.6 eV."], "members": [{"member": "bare Ag(111)", "note": "At 4.63 molecules per nm².", "rev-vdW-DF2": -0.82, "r²SCAN+rVV10": -0.96, "optB88-vdW": -0.89, "BEEF-vdW": -0.44}, {"member": "bare Al(111)", "note": "At 4.84 molecules per nm². This slab is thin: in single points with six more planes, three layers bound 0.05 to 0.14 eV (3 to 4%) more weakly, and their changes of work function were up to 0.1 eV (8%) more negative.", "rev-vdW-DF2": -1.27, "r²SCAN+rVV10": -1.22, "optB88-vdW": -1.36, "BEEF-vdW": -1.06}, {"member": "bare Au(111)", "note": "At 4.58 molecules per nm².", "rev-vdW-DF2": -0.68, "r²SCAN+rVV10": -0.74, "optB88-vdW": -0.7, "BEEF-vdW": -0.2}, {"member": "bare Co(0001)", "note": "At 4.76 molecules per nm².", "rev-vdW-DF2": -1.81, "r²SCAN+rVV10": -1.81, "optB88-vdW": -1.79, "BEEF-vdW": -1.27}, {"member": "bare Cu(100)", "note": "At 4.51 molecules per nm².", "rev-vdW-DF2": -1.53, "r²SCAN+rVV10": -1.79, "optB88-vdW": -1.57, "BEEF-vdW": -1.12}, {"member": "bare Cu(111)", "note": "At 4.55 molecules per nm².", "rev-vdW-DF2": -1.2, "r²SCAN+rVV10": -1.41, "optB88-vdW": -1.25, "BEEF-vdW": -0.82}, {"member": "bare Ir(111)", "note": "At 4.49 molecules per nm². ", "rev-vdW-DF2": -1.8, "r²SCAN+rVV10": -1.94, "optB88-vdW": -1.77, "BEEF-vdW": -1.36}, {"member": "bare Mo(110)", "note": "At 4.77 molecules per nm².", "rev-vdW-DF2": -2.55, "r²SCAN+rVV10": -2.74, "optB88-vdW": -2.53, "BEEF-vdW": -2.21}, {"member": "bare Ni(111)", "note": "At 4.81 molecules per nm².", "rev-vdW-DF2": -1.75, "r²SCAN+rVV10": -1.93, "optB88-vdW": -1.74, "BEEF-vdW": -1.21}, {"member": "bare NiAl(110)", "note": "At 4.33 molecules per nm².", "rev-vdW-DF2": -1.23, "r²SCAN+rVV10": -1.3, "optB88-vdW": -1.26, "BEEF-vdW": -0.88}, {"member": "bare Pt(111)", "note": "At 5.00 molecules per nm².", "rev-vdW-DF2": -1.57, "r²SCAN+rVV10": -1.72, "optB88-vdW": -1.55, "BEEF-vdW": -1.08}, {"member": "bare Rh(111)", "note": "At 4.60 molecules per nm².", "rev-vdW-DF2": -2.02, "r²SCAN+rVV10": -2.19, "optB88-vdW": -2.02, "BEEF-vdW": -1.56}, {"member": "bare Ru(0001)", "note": "At 4.54 molecules per nm².", "rev-vdW-DF2": -2.29, "r²SCAN+rVV10": -2.48, "optB88-vdW": -2.22, "BEEF-vdW": -1.82}, {"member": "bare RuAl(110)", "note": "At 5.32 molecules per nm².", "rev-vdW-DF2": -2.12, "r²SCAN+rVV10": -2.21, "optB88-vdW": -2.1, "BEEF-vdW": -1.7}, {"member": "bare Ta(110)", "note": "At 4.35 molecules per nm².", "rev-vdW-DF2": -2.87, "r²SCAN+rVV10": -3.16, "optB88-vdW": -2.84, "BEEF-vdW": -2.55}, {"member": "bare TiN(100)", "note": "At 4.48 molecules per nm².", "rev-vdW-DF2": -1.25, "r²SCAN+rVV10": -1.39, "optB88-vdW": -1.39, "BEEF-vdW": -0.96}, {"member": "bare W(110)", "note": "At 4.72 molecules per nm².", "rev-vdW-DF2": -2.51, "r²SCAN+rVV10": -2.68, "optB88-vdW": -2.47, "BEEF-vdW": -2.15}], "agreement": {"margin": 0.1, "all methods": {"on_each_member's_sign": {"agree": 17, "disagree": 0}, "on_each_pair's_order": {"agree": 119, "disagree": 1, "too_close_to_tell": 16}}, "r²SCAN+rVV10 against rev-vdW-DF2": {"on_each_member's_sign": {"agree": 17, "disagree": 0}, "on_each_pair's_order": {"agree": 122, "disagree": 0, "too_close_to_tell": 14}, "mean_difference": -0.141, "mean_absolute_difference_as_percent_of_the_mean_size": 8.5, "mean_absolute_difference_in_changes_between_members_as_percent_of_their_mean_size": 13.5}, "optB88-vdW against rev-vdW-DF2": {"on_each_member's_sign": {"agree": 17, "disagree": 0}, "on_each_pair's_order": {"agree": 124, "disagree": 0, "too_close_to_tell": 12}, "mean_difference": -0.0106, "mean_absolute_difference_as_percent_of_the_mean_size": 2.4, "mean_absolute_difference_in_changes_between_members_as_percent_of_their_mean_size": 8.3}, "BEEF-vdW against rev-vdW-DF2": {"on_each_member's_sign": {"agree": 17, "disagree": 0}, "on_each_pair's_order": {"agree": 121, "disagree": 0, "too_close_to_tell": 15}, "mean_difference": 0.405, "mean_absolute_difference_as_percent_of_the_mean_size": 23.5, "mean_absolute_difference_in_changes_between_members_as_percent_of_their_mean_size": 14.3}}}, {"quantity": "the change of work function, in eV", "methods_and_checks": ["Plane-wave PAW DFT in VASP 6.6.1, at 0 K with no vibrations. rev-vdW-DF2 relaxed the structures, and r²SCAN+rVV10, optB88-vdW and BEEF-vdW are single points on those. Each member's value is that of its density nearest to close packing, of up to three, leaving out any so crowded that a sparser layer is over 0.1 eV lower per molecule and lower even per area, and if possible any with an unbound molecule. Its note gives that density, which also moves its values. These calculations missed our marks against measured monolayers, as their changes of work function are off by 69 to 87%, mostly too negative, and their energies are unchecked. A second, harder search of 55 random layers found a packing over 0.1 eV lower for 3 of them, by up to 0.3 eV (16%). It moved their changes of work function, which depend strongly on the packing, by about 0.14 eV (12%) on average, and by up to 1.6 eV."], "members": [{"member": "bare Ag(111)", "note": "At 4.63 molecules per nm².", "rev-vdW-DF2": -0.69, "r²SCAN+rVV10": -0.62, "optB88-vdW": -0.63, "BEEF-vdW": -0.46}, {"member": "bare Al(111)", "note": "At 4.84 molecules per nm². This slab is thin: in single points with six more planes, three layers bound 0.05 to 0.14 eV (3 to 4%) more weakly, and their changes of work function were up to 0.1 eV (8%) more negative.", "rev-vdW-DF2": -0.94, "r²SCAN+rVV10": -1.04, "optB88-vdW": -0.88, "BEEF-vdW": -0.86}, {"member": "bare Au(111)", "note": "At 4.58 molecules per nm².", "rev-vdW-DF2": -1.48, "r²SCAN+rVV10": -1.4, "optB88-vdW": -1.44, "BEEF-vdW": -1.25}, {"member": "bare Co(0001)", "note": "At 4.76 molecules per nm².", "rev-vdW-DF2": -2.0, "r²SCAN+rVV10": -2.12, "optB88-vdW": -1.95, "BEEF-vdW": -1.79}, {"member": "bare Cu(100)", "note": "At 4.51 molecules per nm².", "rev-vdW-DF2": -1.32, "r²SCAN+rVV10": -1.36, "optB88-vdW": -1.29, "BEEF-vdW": -1.14}, {"member": "bare Cu(111)", "note": "At 4.55 molecules per nm².", "rev-vdW-DF2": -1.28, "r²SCAN+rVV10": -1.33, "optB88-vdW": -1.32, "BEEF-vdW": -1.1}, {"member": "bare Ir(111)", "note": "At 4.49 molecules per nm². ", "rev-vdW-DF2": -2.12, "r²SCAN+rVV10": -2.1, "optB88-vdW": -2.06, "BEEF-vdW": -1.94}, {"member": "bare Mo(110)", "note": "At 4.77 molecules per nm².", "rev-vdW-DF2": -2.09, "r²SCAN+rVV10": -2.18, "optB88-vdW": -2.04, "BEEF-vdW": -1.89}, {"member": "bare Ni(111)", "note": "At 4.81 molecules per nm².", "rev-vdW-DF2": -2.07, "r²SCAN+rVV10": -2.0, "optB88-vdW": -2.02, "BEEF-vdW": -1.87}, {"member": "bare NiAl(110)", "note": "At 4.33 molecules per nm².", "rev-vdW-DF2": -1.21, "r²SCAN+rVV10": -1.33, "optB88-vdW": -1.18, "BEEF-vdW": -1.11}, {"member": "bare Pt(111)", "note": "At 5.00 molecules per nm².", "rev-vdW-DF2": -2.37, "r²SCAN+rVV10": -2.36, "optB88-vdW": -2.35, "BEEF-vdW": -2.19}, {"member": "bare Rh(111)", "note": "At 4.60 molecules per nm².", "rev-vdW-DF2": -1.76, "r²SCAN+rVV10": -1.7, "optB88-vdW": -1.72, "BEEF-vdW": -1.54}, {"member": "bare Ru(0001)", "note": "At 4.54 molecules per nm².", "rev-vdW-DF2": -2.38, "r²SCAN+rVV10": -2.4, "optB88-vdW": -2.33, "BEEF-vdW": -2.15}, {"member": "bare RuAl(110)", "note": "At 5.32 molecules per nm².", "rev-vdW-DF2": -1.38, "r²SCAN+rVV10": -1.39, "optB88-vdW": -1.33, "BEEF-vdW": -1.24}, {"member": "bare Ta(110)", "note": "At 4.35 molecules per nm².", "rev-vdW-DF2": -2.37, "r²SCAN+rVV10": -2.56, "optB88-vdW": -2.33, "BEEF-vdW": -2.25}, {"member": "bare TiN(100)", "note": "At 4.48 molecules per nm².", "rev-vdW-DF2": 0.9, "r²SCAN+rVV10": 1.11, "optB88-vdW": 0.94, "BEEF-vdW": 1.05}, {"member": "bare W(110)", "note": "At 4.72 molecules per nm².", "rev-vdW-DF2": -2.11, "r²SCAN+rVV10": -2.25, "optB88-vdW": -2.07, "BEEF-vdW": -1.97}], "agreement": {"margin": 0.3, "all methods": {"on_each_member's_sign": {"agree": 17, "disagree": 0}, "on_each_pair's_order": {"agree": 91, "disagree": 0, "too_close_to_tell": 45}}, "r²SCAN+rVV10 against rev-vdW-DF2": {"on_each_member's_sign": {"agree": 17, "disagree": 0}, "on_each_pair's_order": {"agree": 94, "disagree": 0, "too_close_to_tell": 42}, "mean_difference": -0.0212, "mean_absolute_difference_as_percent_of_the_mean_size": 4.9, "mean_absolute_difference_in_changes_between_members_as_percent_of_their_mean_size": 13.6}, "optB88-vdW against rev-vdW-DF2": {"on_each_member's_sign": {"agree": 17, "disagree": 0}, "on_each_pair's_order": {"agree": 97, "disagree": 0, "too_close_to_tell": 39}, "mean_difference": 0.0394, "mean_absolute_difference_as_percent_of_the_mean_size": 2.6, "mean_absolute_difference_in_changes_between_members_as_percent_of_their_mean_size": 2.5}, "BEEF-vdW against rev-vdW-DF2": {"on_each_member's_sign": {"agree": 17, "disagree": 0}, "on_each_pair's_order": {"agree": 94, "disagree": 0, "too_close_to_tell": 42}, "mean_difference": 0.175, "mean_absolute_difference_as_percent_of_the_mean_size": 10.4, "mean_absolute_difference_in_changes_between_members_as_percent_of_their_mean_size": 6.2}}}]}